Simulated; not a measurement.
{"series": "The cleavage of fcc Cu, with Al on Cu sites, 1 in 4 cells", "what_changes": "the plane", "about": "These values are gathered from the members' own records, and the series may have further members that aren't given here. A pair of members is compared in the methods that have both. The methods disagree on it if two put it in opposite orders, each by more than any stated margin, and it's otherwise too close to tell if one is within that margin. Signs are counted likewise. A percentage is null where the mean size is within the margin. Agreement between methods doesn't show that they're right.", "quantities": [{"quantity": "the change in the relaxed work of separation, in eV for each guest", "methods_and_checks": ["The work of separation is the energy to part the crystal at a cut, per unit area, and so is the sum of the two new faces' energies. The rigid one moves the two sides apart with no atom relaxed, and the traction is its slope with the opening. The relaxed work's change for each guest is the guest's energy on the new face less that in the crystal, which is the segregation energy in Rice and Wang's theory of embrittlement. A negative one weakens the crystal. The number of guests is fixed, as in a fast fracture, and every cell is neutral. r²SCAN relaxed a member in VASP 6.6.1 (a patched build), and any other functional is a single point on its structures, strained to its own lattice but for HSE06 and r²SCAN+rVV10. On the cases calculated so far, the main method missed its check against published measurements, most of them taken from abstracts or at second hand: against solutes' measured enthalpies of segregation to elements' surfaces, the sign was right in 63 of 69. The size was off by 85% (0.33 eV) at the median of 30, and typically 1.7 times the measured one, and the order was right in 87% of the pairs whose measurements differ by over 30%."], "members": [{"member": "(1 1 1)", "r2SCAN": -0.24, "PBEsol": -0.25, "RPBE": -0.08, "r2SCAN+rVV10": -0.29}, {"member": "(1 0 0)", "r2SCAN": -0.09, "PBEsol": -0.12, "RPBE": 0.05, "r2SCAN+rVV10": -0.17}], "agreement": {"margin": 0.03, "all methods": {"on_each_member's_sign": {"agree": 1, "disagree": 1}, "on_each_pair's_order": {"agree": 1, "disagree": 0}}, "PBEsol against r2SCAN": {"on_each_member's_sign": {"agree": 2, "disagree": 0}, "on_each_pair's_order": {"agree": 1, "disagree": 0}, "mean_difference": -0.02, "mean_absolute_difference_as_percent_of_the_mean_size": 12.1, "mean_absolute_difference_in_changes_between_members_as_percent_of_their_mean_size": 13.3}, "RPBE against r2SCAN": {"on_each_member's_sign": {"agree": 1, "disagree": 1}, "on_each_pair's_order": {"agree": 1, "disagree": 0}, "mean_difference": 0.15, "mean_absolute_difference_as_percent_of_the_mean_size": 90.9, "mean_absolute_difference_in_changes_between_members_as_percent_of_their_mean_size": 13.3}, "r2SCAN+rVV10 against r2SCAN": {"on_each_member's_sign": {"agree": 2, "disagree": 0}, "on_each_pair's_order": {"agree": 1, "disagree": 0}, "mean_difference": -0.065, "mean_absolute_difference_as_percent_of_the_mean_size": 39.4, "mean_absolute_difference_in_changes_between_members_as_percent_of_their_mean_size": 20.0}}}, {"quantity": "the change in the peak of the rigid traction, in per cent", "methods_and_checks": ["The work of separation is the energy to part the crystal at a cut, per unit area, and so is the sum of the two new faces' energies. The rigid one moves the two sides apart with no atom relaxed, and the traction is its slope with the opening. The relaxed work's change for each guest is the guest's energy on the new face less that in the crystal, which is the segregation energy in Rice and Wang's theory of embrittlement. A negative one weakens the crystal. The number of guests is fixed, as in a fast fracture, and every cell is neutral. r²SCAN relaxed a member in VASP 6.6.1 (a patched build), and any other functional is a single point on its structures, strained to its own lattice but for HSE06 and r²SCAN+rVV10. On the cases calculated so far, the main method missed its check against published measurements, most of them taken from abstracts or at second hand: against solutes' measured enthalpies of segregation to elements' surfaces, the sign was right in 63 of 69. The size was off by 85% (0.33 eV) at the median of 30, and typically 1.7 times the measured one, and the order was right in 87% of the pairs whose measurements differ by over 30%."], "members": [{"member": "(1 1 1)", "r2SCAN": -2.4, "PBEsol": -4.6, "RPBE": -1.6, "r2SCAN+rVV10": -3.0}, {"member": "(1 0 0)", "r2SCAN": -1.3, "PBEsol": -3.3, "RPBE": 0.2, "r2SCAN+rVV10": -1.7}], "agreement": {"margin": 1.0, "all methods": {"on_each_member's_sign": {"agree": 1, "disagree": 0, "too_close_to_tell": 1}, "on_each_pair's_order": {"agree": 1, "disagree": 0}}, "PBEsol against r2SCAN": {"on_each_member's_sign": {"agree": 2, "disagree": 0}, "on_each_pair's_order": {"agree": 1, "disagree": 0}, "mean_difference": -2.1, "mean_absolute_difference_as_percent_of_the_mean_size": 113.5, "mean_absolute_difference_in_changes_between_members_as_percent_of_their_mean_size": 18.2}, "RPBE against r2SCAN": {"on_each_member's_sign": {"agree": 1, "disagree": 0, "too_close_to_tell": 1}, "on_each_pair's_order": {"agree": 1, "disagree": 0}, "mean_difference": 1.15, "mean_absolute_difference_as_percent_of_the_mean_size": 62.2, "mean_absolute_difference_in_changes_between_members_as_percent_of_their_mean_size": 63.6}, "r2SCAN+rVV10 against r2SCAN": {"on_each_member's_sign": {"agree": 2, "disagree": 0}, "on_each_pair's_order": {"agree": 1, "disagree": 0}, "mean_difference": -0.5, "mean_absolute_difference_as_percent_of_the_mean_size": 27.0, "mean_absolute_difference_in_changes_between_members_as_percent_of_their_mean_size": 18.2}}}]}